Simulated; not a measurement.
{"property": "segregation of a dopant, solute or vacancy to a planar fault", "host": "GaP", "host_structure": "zinc-blende", "fault": "antiphase boundary on (1 1 0)", "guest": "Sb on a site of Ga, neutral", "series": ["Guests on sites of Ga at the antiphase boundary on (1 1 0) in zinc-blende GaP"], "definition": "A segregation energy is that of the cell with the guest at a site, less that with it at the reference, 8.7 Å from the fault's middle. A negative one means that the fault binds the guest. The two elements change places across the boundary, so that as built like atoms bond, as many of each. As the clean fault relaxed, its two sides moved 0.4 Å sideways from the ideal structure's. The record is for this charge alone, which needn't be the stable one.", "method": "r²SCAN in VASP 6.6.1, with plane waves and PAW, in a fixed periodic cell of 216 sites, in which the faults lie 17 Å apart and the guest 10.9 Å from its images. The learned potential PET-MAD, which knows no charge, relaxed 20 starts, with the guest or its neighbours pushed off each site. r²SCAN relaxed every atom, from each ideal site, and from six pushes of the guest or a neighbour, shaken and without symmetry. It took the PAW files P, Ga and Sb_GW, and our own optimiser moved the atoms. Any Bader charges are critic2's, on VASP's grid, and any moments are within the PAW spheres. The plane waves had a cutoff of 350 eV, with Gaussian smearing of 0.01 eV, and energies are taken to zero width. The k-mesh was 2×2×1, shifted off Γ. Each final structure was run with and without spin, unless it had closed shells and a gap of over 0.4 eV, and the lower state kept. HSE06 and PBEsol repeated the main sites as single points on r²SCAN's structures, at 350 and 350 eV. The structures were scaled by 1.001 for PBEsol, which brings the pure host to that functional's own volume. HSE06 began from r²SCAN's spin, at the one k-point (¼, ¼, ¼) and with a coarser grid for the orbitals, and its energies add r²SCAN's change from those to its own mesh and grid. There is no spin–orbit coupling, and no vibration or temperature. Neighbours are listed out to 2.89 Å, or to 1.22 times the nearest one's distance if that is more. The clean fault's and the perfect crystal's values are from smaller cells, with their own meshes and cutoffs.", "known_errors": "No segregation energy has been checked against a measurement. Wider or longer cells moved ten guests' energies by 0.003 eV (3%) on average, and at most by 0.019. A search with about three times the starts, and harder shakes, changed one of 32 cases drawn at random by over 0.01 eV: an interstitial H, by 0.08. None of those guests had a lone pair. Any checks and tests that are quoted were made in another program, our DFT code, on like cells. On 33 cases in semiconductors, the two programs' segregation energies differed on average by 0.005 eV (2%) in r²SCAN and 0.004 (2%) in HSE06, and at most by 0.04 of 1.5 eV.", "doubts": ["Some of these results are doubtful; see the notes after them."], "segregation_energy_on_the_site_nearest_the_fault's_middle_eV": {"r2SCAN": -0.731, "HSE06": -0.831, "PBEsol": -0.701}, "agreement": "The methods agree on the sign. They span 0.13, or 17% of their mean size.", "sites": [{"height_ang": -0.92, "segregation_energy_eV": {"r2SCAN": -0.731, "HSE06": -0.831, "PBEsol": -0.701}, "r2SCAN": {"without_the_guest": {"neighbours_ang": "1 P at 2.362, 2 P at 2.398, 1 Ga at 2.407"}, "neighbours_ang": "1 P at 2.527, 1 P at 2.568, 1 Ga at 2.664", "move_off_the_site_ang": 0.31, "bader_charge_e": 0.4, "gap_on_a_mesh_that_misses_the_band_edges_eV": 1.2}}, {"height_ang": -2.88, "segregation_energy_eV": {"r2SCAN": -0.488, "HSE06": -0.496, "PBEsol": -0.446}, "r2SCAN": {"without_the_guest": {"neighbours_ang": "2 P at 2.364, 1 P at 2.380, 1 P at 2.406"}, "neighbours_ang": "2 P at 2.589, 1 P at 2.596, 1 P at 2.858", "move_off_the_site_ang": 0.23, "bader_charge_e": 0.8, "gap_on_a_mesh_that_misses_the_band_edges_eV": 0.93}}, {"height_ang": -4.86, "segregation_energy_eV": {"r2SCAN": -0.025}, "r2SCAN": {"without_the_guest": {"neighbours_ang": "1 P at 2.353, 1 P at 2.359, 2 P at 2.367"}, "neighbours_ang": "2 P at 2.602, 1 P at 2.618, 1 P at 2.658", "move_off_the_site_ang": 0.43, "bader_charge_e": 0.8, "gap_on_a_mesh_that_misses_the_band_edges_eV": 0.81}}, {"height_ang": -6.76, "segregation_energy_eV": {"r2SCAN": -0.224}, "r2SCAN": {"without_the_guest": {"neighbours_ang": "2 P at 2.367, 2 P at 2.375"}, "neighbours_ang": "2 P at 2.601, 1 P at 2.647, 1 P at 2.787", "move_off_the_site_ang": 0.18, "bader_charge_e": 0.8, "gap_on_a_mesh_that_misses_the_band_edges_eV": 0.92}}, {"height_ang": 8.7, "role": "the reference", "stands_at_eV": 0.0, "r2SCAN": {"without_the_guest": {"neighbours_ang": "2 P at 2.361, 2 P at 2.368"}, "neighbours_ang": "1 P at 2.603, 2 P at 2.641, 1 P at 2.691", "move_off_the_site_ang": 0.26, "bader_charge_e": 0.8, "gap_on_a_mesh_that_misses_the_band_edges_eV": 0.75}}], "relaxation_volume_at_the_reference_from_the_cell's_pressure_r2SCAN_ang3": 15.8, "clean_fault_r2SCAN": {"energy_mJ_per_m2": 569, "expansion_along_the_normal_ang": 0.016, "volume_for_each_site_ang3": 20.44}, "perfect_crystal_r2SCAN": {"space_group": "F-43m (216)", "unstrained_cell_to_which_the_indices_refer": {"a_ang": 5.466, "b_ang": 5.466, "c_ang": 5.466, "alpha": 90.0, "beta": 90.0, "gamma": 90.0}, "bulk_modulus_at_fixed_shape_and_sites_GPa": 91, "unstrained_gap_on_its_own_denser_mesh_eV": 1.9}, "structures_r2SCAN": {"about": "The atoms are those nearest the guest, in Å from it, with z along the fault's normal.", "cell_ang": [[0.0, 10.933, 0.0], [-11.596, 0.0, 0.0], [0.0, 0.0, 34.819]], "at_a_height_of_-0.92_ang": ["Sb 0.000 0.000 0.000", "P -0.303 -1.497 -2.013", "P -2.243 1.249 0.022", "Ga -0.293 -1.809 1.934", "P 2.572 1.913 0.121", "P 1.644 2.372 2.037", "Ga 3.669 -0.161 0.059", "P -2.201 2.323 1.940", "Ga 1.731 2.742 -1.923", "Ga 1.694 -2.792 -1.923", "Ga -0.248 -0.049 -3.893", "P -0.262 -0.499 3.894", "Ga -2.180 2.702 -1.924", "P 1.681 -3.152 1.923", "Ga -2.246 -2.828 -1.916", "Ga -4.098 -0.220 0.062", "Ga -0.272 3.746 1.903", "Ga 1.678 0.860 3.872", "P 3.598 -1.398 -1.960", "P -2.217 -3.181 1.940"], "at_the_reference": ["Sb 0.000 0.000 0.000", "P -2.137 -1.486 0.002", "P -0.323 1.419 2.204", "P -0.324 1.424 -2.202", "P 2.001 -1.799 0.004", "Ga 3.685 -0.158 0.002", "Ga 1.681 2.650 -1.992", "Ga 1.681 2.649 1.994", "Ga -0.248 -0.122 -3.947", "Ga -0.247 -0.124 3.951", "Ga 1.755 -2.947 -2.004", "Ga 1.755 -2.949 2.011", "Ga -2.255 2.697 2.003", "Ga -2.256 2.700 -2.001", "Ga -4.059 -0.088 0.002", "Ga -2.135 -2.849 -1.965", "Ga -2.134 -2.850 1.969", "P 3.590 1.238 -1.917", "P 3.591 1.237 1.922", "P 1.683 3.961 0.002"]}, "notes_on_the_results": {"doubts": ["The two farthest sites differ by 0.224 eV, or 31% of the largest energy near the fault, so the reference is that uncertain."]}, "run_times": ["r²SCAN relaxation of the perfect crystal, in VASP (2 atoms): 101 s on 16 vCPUs (AMD EPYC).", "a search of a boundary's structures on the learned potential PET-MAD (36 atoms): 53 s on 16 vCPUs (AMD EPYC).", "r²SCAN relaxation of a fault, with single points of it and of the perfect crystal, in VASP (36 atoms): 2,203 s on 32 vCPUs (AMD EPYC).", "a search of a guest's sites and forms on the learned potential PET-MAD (216 atoms): 86 s on 16 vCPUs (Intel Xeon).", "r²SCAN runs of the wide cell without a guest, in VASP, 2 runs (216 atoms): 282 to 2,933 s each on 32 vCPUs (AMD EPYC).", "r²SCAN relaxation and single point of a guest at one site, in VASP, 35 runs (216 atoms): 2,391 to 9,953 s each on 32 vCPUs (AMD EPYC, Intel Xeon).", "HSE06 single points on r²SCAN's structures, in VASP, 3 runs (216 atoms): 2,792 to 3,300 s each on 32 vCPUs (AMD EPYC).", "PBEsol search for the perfect crystal's volume, in VASP (2 atoms): 11 s on 16 vCPUs (AMD EPYC).", "PBEsol single points on r²SCAN's structures, in VASP, 3 runs (216 atoms): 207 to 345 s each on 32 vCPUs (AMD EPYC, Intel Xeon)."]}